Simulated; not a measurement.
{"film": "amorphous InGaZnO₄ of low density (5.53 g/cm³)", "defect": "an oxygen vacancy", "series": "Oxygen vacancies in amorphous InGaZnO₄ of low density (5.53 g/cm³), from site to site", "method": "Plane-wave PAW DFT in our DFT code, at the one k-point (¼, ¼, ¼) and at the film's own fixed lattice. r²SCAN found the structures, with the middle of a smooth cutoff at 330 eV in the searches and then at 540 eV. HSE06, DD-PBE0 and HISS are single points at those structures, at 510 eV. DD-PBE0 has 1/ε∞ = 0.292 of exact exchange, by the film's calculated ε∞, and HISS is a double range-separated hybrid. An even number of electrons was relaxed without spin, and then tested for a lower magnetic state in r²SCAN, but in the hybrids only at saddles with a narrow gap. \"HSE06, relaxed\" is no single point, but has each structure converged again in HSE06. At each charge DFT relaxed starting structures about the site, and for a full shell that stayed there a learned potential proposed more. The lowest form at the site was taken, which needn't be the lowest in the cell. Where hops were searched, it then settled, step by step, into any lower minimum that it reaches with its electrons kept, either over less than 0.2 eV or, if that minimum is no hop away, by a way no higher than its lowest hop. Values are for the settled form unless they say otherwise. A vacancy lies at that O site of the perfect film which is left over when all O are matched to those by the least movement, so it can move while trapped electrons stay on some of the same metals. An ionised one often settles at another site, and its main level then includes that move. Annealing, which wasn't done, would let an ionised one find lower sites and the glass close up further about it, and so raise its levels. A hop moves an O or H by over 1.5 Å to another site, or changes what an H is bonded to. It keeps any trapped electrons at every minimum and saddle on its way, and in r²SCAN has a barrier back of at least 0.15 eV. Its barrier is r²SCAN's highest saddle over the start, with no zero-point energy or correction for images. Where it has several, those within 0.1 eV of that one were tested too, and some lower ones, as where its prefactor is large. Its rate adds the waiting time over any of them that lengthens the wait by a quarter or more in some method. An untested one may still be the slowest. A rate is along that one way, and counts no time in any minimum but the start. A hop's end may fall further. A single hop may be undone, so these aren't the activation energies of diffusion. Climbing-image nudged elastic bands (NEBs) ran towards the likeliest neighbouring minima. A saddle was sought at each hump, and any that converged was relaxed down both sides, until saddles, or NEBs with no hump, joined the two ends, or a few rounds had run. The lowest hops found are given, with each sort of end in turn. Rates are from harmonic transition-state theory with quantum modes and no thermal expansion, times Skodje and Truhlar's tunnelling factor for a parabolic barrier. A prefactor is one saddle's rate divided by exp(−barrier/kT), so it includes the zero-point energy, which the barrier leaves out. Every method's rate has r²SCAN's prefactor, in which any other mode within 15 cm⁻¹ of zero counts as 15. The modes are the whole cell's, at the lower cutoff. Structures and charges are r²SCAN's. In, Ga and Zn count as bonded to O within 2.65, 2.35 and 2.5 Å, and to H within 2.45, 2.2 and 2.25. A bond to O is broken or made if it passes that by 0.15 Å on both sides. Coordinates are in Å from the O, the vacant site, the H or the middle of two H.", "film's_making": "The film is modelled by 8 cubic, periodic and stoichiometric cells of 168 atoms, with no surface and no hydrogen of their own. A learned potential cooled each from a melt, at 10 K/ps from 1,900 to 700 K, in a swollen box that it then released, which left it less dense, with wider voids. r²SCAN relaxed the cells to zero pressure, though a cube keeps a shear stress of about 1 GPa, and aged them: it put a vacancy (neutral, and +2) or a proton at each O, or a hydride beside each metal atom, relaxed, undid that and relaxed again, and kept any form that was over 0.04 eV lower with no O–O or metal–metal bond. A wider search can still find lower ones. A sputtered or ALD film isn't made so, and its structure may differ.", "known_errors": "At 34 sites r²SCAN's search was repeated with twice the effort and another seed. Of their 50 lowest barriers, 37 stayed within 0.05 eV. The rest moved by a median of 24%, and three several-fold, mostly as the defect began in another form. At the full cutoff and with opposite finite differences, 12 hops' r²SCAN prefactors moved by 0.08 of a decade (root mean square; 20%), but the harmonic approximation itself wasn't tested. Converged again in cells eight times as large, in r²SCAN at the lower cutoff, 61 barriers moved by 0.10 eV (root mean square; 12% of their mean), and most where the defect rearranges the film widely. Nine more had saddles whose filled level lay over r²SCAN's conduction edge or within 0.3 eV of it, and at least four of those ionised. Even with their electrons kept at the defect, the nine fell by 25% on average (17% in HSE06 at those structures), and two by over 75%. At the same structures, 31 r²SCAN barriers differed in VASP by 0.05 eV (root mean square; 6%). Against the RPA at the same structures, 36 barriers of defects with H were on average 12% lower in r²SCAN, and 7 to 8% in HSE06 and DD-PBE0, while HISS's scattered by 12%. For 24 of bare vacancies, the root mean square difference was 5% in HSE06 and DD-PBE0, 10% in r²SCAN and 14% in HISS. ", "lab_check": "We found no measured barrier or rate that is known to be this defect's, so these values are unchecked. Models of films' anneals and transistors' drift that were built on like calculations have missed their tests against measurements.", "cell": {"atoms": "In24 Ga24 Zn24 O96", "side_Å": 13.14, "film's_density_g/cm³": 5.53}, "site": "cell 7, site 136 (InGaZn), an O that was chosen at random, apart from its cell's others", "charges": [{"charge": "+2", "start": {"vacant_O_site_in_the_perfect_film": {"its_metals_(and_how_many_O_each_has)": "Ga at 1.86 Å (4 O), Zn at 1.96 Å (4 O), In at 2.11 Å (5 O)", "Bader_charge_e": -1.29, "electron's_potential_energy_over_the_mean_at_O_eV": -0.02}}, "search": "11 relaxations at neighbouring places, 28 NEBs and 26 saddles, after pooling with another search in this cell", "hops": [{"hop": "the vacancy moves", "saddles_on_the_way": 1, "film's_change": {"furthest_move": "O by 1.58 Å", "move_over_0.5_Å": "3 O and 1 Zn", "bonds_broken": "3 In–O and 2 Zn–O", "bonds_made": "1 In–O, 1 Ga–O and 2 Zn–O"}, "saddle": {"its_unstable_mode_moves_most": "O", "moving_O's_metals": "In at 2.08 Å (5 O), In at 2.10 Å (4 O), In at 2.15 Å (5 O)", "atoms_within_3.5_Å_of_the_moving_O_xyz": "O 0.00 0.00 0.00; In -1.72 -0.98 0.66; In 1.41 1.03 1.17; In -0.72 0.68 -1.91; In 1.35 -1.90 -1.31; O -0.12 -1.16 -2.57; O 2.49 1.25 -0.56; O -2.59 -0.11 -1.21; O -0.70 -2.16 1.93; O 2.04 -0.69 2.18; O 0.40 2.85 1.58; Zn 1.18 -2.50 1.81; O -1.74 2.50 -1.61; In -1.55 3.02 0.75", "imaginary_wavenumber_cm⁻¹": 76}, "end": {"metals_about_the_emptied_site": "In4"}, "end_over_the_start_eV": {"r²SCAN": -0.42, "HSE06": -0.35, "DD-PBE0": -0.32, "HISS": -0.28, "HSE06, relaxed": -0.37}, "barrier_eV": {"r²SCAN": 0.2, "HSE06": 0.26, "DD-PBE0": 0.3, "HISS": 0.4, "HSE06, relaxed": 0.17}, "barrier's_range_across_methods": {"eV": 0.23, "percent_of_their_mean": 87}, "zero-point_change_eV": -0.08, "rates": {"100 °C": {"prefactor_THz": 1500.0, "log10_of_the_rate_per_second": {"r²SCAN": 12.5, "HSE06": 11.7, "DD-PBE0": 11.1, "HISS": 9.8}, "range_in_decades": 2.7}, "250 °C": {"prefactor_THz": 1200.0, "log10_of_the_rate_per_second": {"HSE06": 12.5, "DD-PBE0": 12.1, "HISS": 11.2}, "range_in_decades": 1.3}, "400 °C": {"prefactor_THz": 1000.0, "log10_of_the_rate_per_second": {"HSE06": 13.1, "DD-PBE0": 12.7, "HISS": 12.0}, "range_in_decades": 1.0}}, "notes": ["No rate is given where the highest saddle counted, with its zero-point energy, is under 2kT, or where it would pass kT/h, as the theory then fails.", "Its prefactor is unusually large, as the modes are much softer at the saddle. The harmonic rate may be too high."]}, {"hop": "the vacancy moves", "saddles_on_the_way": 3, "at_the_highest": "a rearrangement on the way", "film's_change": {"furthest_move": "O by 2.23 Å", "move_over_0.5_Å": "3 O, 1 Ga, 1 Zn and 1 In", "bonds_broken": "3 In–O, 1 Ga–O and 1 Zn–O", "bonds_made": "2 In–O, 1 Ga–O and 1 Zn–O"}, "saddle": {"its_unstable_mode_moves_most": "Ga", "moving_O's_metals": "In at 2.11 Å (5 O), In at 2.11 Å (4 O)", "atoms_within_3.5_Å_of_the_moving_O_xyz": "O 0.00 0.00 0.00; In -2.03 0.17 -0.56; In 0.94 -1.88 -0.23; Ga 1.26 1.90 -0.99; O 0.76 1.03 -2.47; Zn 0.25 1.99 2.12; O -2.63 -0.63 1.45; O 0.16 3.07 0.02; O 2.06 -1.61 -1.91; Zn -1.29 -0.99 2.83; O 2.92 1.66 -0.38; O -0.36 -3.09 -1.43; O -1.08 1.06 3.10", "imaginary_wavenumber_cm⁻¹": 133}, "end": {"metals_about_the_emptied_site": "In3Zn"}, "end_over_the_start_eV": {"r²SCAN": -0.27, "HSE06": -0.23, "DD-PBE0": -0.2, "HISS": -0.21, "HSE06, relaxed": -0.22}, "barrier_eV": {"r²SCAN": 0.43, "HSE06": 0.49, "DD-PBE0": 0.52, "HISS": 0.6, "HSE06, relaxed": 0.45}, "barrier's_range_across_methods": {"eV": 0.16, "percent_of_their_mean": 33}, "zero-point_change_eV": -0.06, "rates": {"100 °C": {"prefactor_THz": 150.0, "log10_of_the_rate_per_second": {"r²SCAN": 8.3, "HSE06": 7.6, "DD-PBE0": 7.2, "HISS": 6.1, "HSE06, relaxed": 8.1}, "range_in_decades": 2.2}, "250 °C": {"prefactor_THz": 120.0, "log10_of_the_rate_per_second": {"r²SCAN": 9.9, "HSE06": 9.4, "DD-PBE0": 9.1, "HISS": 8.3, "HSE06, relaxed": 9.8}, "range_in_decades": 1.6}, "400 °C": {"prefactor_THz": 110.0, "log10_of_the_rate_per_second": {"r²SCAN": 10.8, "HSE06": 10.4, "DD-PBE0": 10.2, "HISS": 9.6, "HSE06, relaxed": 10.7}, "range_in_decades": 1.2}}}, {"hop": "the vacancy moves", "saddles_on_the_way": 3, "at_the_highest": "a rearrangement on the way", "film's_change": {"furthest_move": "O by 2.81 Å", "move_over_0.5_Å": "11 O, 2 Zn, 2 Ga and 1 In", "bonds_broken": "4 In–O, 4 Ga–O and 4 Zn–O", "bonds_made": "1 In–O, 3 Ga–O and 1 Zn–O"}, "saddle": {"its_unstable_mode_moves_most": "Ga", "moving_O's_metals": "Zn at 1.95 Å (4 O), In at 2.13 Å (4 O), In at 2.29 Å (6 O)", "atoms_within_3.5_Å_of_the_moving_O_xyz": "O 0.00 0.00 0.00; Zn 0.99 1.58 -0.59; In 0.71 -1.94 -0.52; In -0.39 -0.63 2.17; Ga -2.35 0.18 -0.14; O -2.29 -1.20 1.09; O -0.08 1.42 2.64; O -2.32 1.75 0.84; O -1.09 -2.53 -1.23; O -0.02 -2.67 1.43; Ga -0.89 2.61 1.53; O 0.22 2.19 -2.28; O 3.02 1.25 -0.38; O 0.28 3.28 0.25; O 1.70 -0.97 2.87", "imaginary_wavenumber_cm⁻¹": 120}, "end": {"metals_about_the_emptied_site": "In2GaZn"}, "end_over_the_start_eV": {"r²SCAN": 0.18, "HSE06": -0.08, "DD-PBE0": -0.17, "HISS": -0.48, "HSE06, relaxed": -0.09}, "barrier_eV": {"r²SCAN": 0.48, "HSE06": 0.4, "DD-PBE0": 0.39, "HISS": 0.34, "HSE06, relaxed": 0.39}, "barrier's_range_across_methods": {"eV": 0.14, "percent_of_their_mean": 36}, "zero-point_change_eV": 0.0, "other_saddles_that_slow_it": [{"over_r²SCAN's_highest_eV": {"r²SCAN": -0.06, "HSE06": -0.16, "DD-PBE0": -0.18, "HISS": -0.29}, "imaginary_wavenumber_cm⁻¹": 73, "zero-point_change_eV": 0.05, "prefactor_THz": {"100 °C": 2.9, "250 °C": 4.1, "400 °C": 4.8}}, {"over_r²SCAN's_highest_eV": {"r²SCAN": -0.36, "HSE06": -0.45, "DD-PBE0": -0.49, "HISS": -0.62}, "imaginary_wavenumber_cm⁻¹": 78, "zero-point_change_eV": 0.06, "prefactor_THz": {"100 °C": 0.38, "250 °C": 0.56, "400 °C": 0.67}}], "rates": {"100 °C": {"prefactor_THz": 68.0, "log10_of_the_rate_per_second": {"r²SCAN": 6.6, "HSE06": 8.3, "DD-PBE0": 8.6, "HISS": 9.2, "HSE06, relaxed": 8.5}, "range_in_decades": 2.6}, "250 °C": {"prefactor_THz": 79.0, "log10_of_the_rate_per_second": {"r²SCAN": 8.4, "HSE06": 9.8, "DD-PBE0": 10.0, "HISS": 10.6, "HSE06, relaxed": 9.9}, "range_in_decades": 2.2}, "400 °C": {"prefactor_THz": 84.0, "log10_of_the_rate_per_second": {"r²SCAN": 9.4, "HSE06": 10.6, "DD-PBE0": 10.8, "HISS": 11.3, "HSE06, relaxed": 10.7}, "range_in_decades": 1.9}}, "notes": ["Its rates count the other saddles given too, while the barrier and the prefactor beside them are those of r²SCAN's highest alone. A height over it is from single points at both saddles, as the search left them, with spin tested only at a narrow gap. Relaxed HSE06 takes HSE06's."]}, {"hop": "the vacancy moves", "saddles_on_the_way": 3, "film's_change": {"furthest_move": "O by 2.47 Å", "move_over_0.5_Å": "6 O, 3 Zn, 1 Ga and 1 In", "bonds_broken": "3 In–O, 2 Ga–O and 3 Zn–O", "bonds_made": "2 In–O, 3 Ga–O and 4 Zn–O"}, "saddle": {"its_unstable_mode_moves_most": "O", "moving_O's_metals": "Ga at 1.85 Å (4 O), In at 2.08 Å (5 O)", "atoms_within_3.5_Å_of_the_moving_O_xyz": "O 0.00 0.00 0.00; Ga 1.03 1.39 -0.66; In -1.97 -0.66 0.09; Zn 0.23 1.15 2.31; O 0.04 2.71 0.25; O -0.99 -2.53 0.71; O 2.72 0.98 -0.14; In 0.87 -2.82 -0.14; O -2.96 1.30 0.55; O 2.04 -2.06 -1.64; O 1.13 2.29 -2.33; Zn -1.89 2.90 0.00", "imaginary_wavenumber_cm⁻¹": 121}, "end": {"metals_about_the_emptied_site": "Ga3"}, "end_over_the_start_eV": {"r²SCAN": 1.02, "HSE06": 1.02, "DD-PBE0": 1.03, "HISS": 1.07, "HSE06, relaxed": 1.01}, "barrier_eV": {"r²SCAN": 1.22, "HSE06": 1.25, "DD-PBE0": 1.28, "HISS": 1.38, "HSE06, relaxed": 1.24}, "barrier's_range_across_methods": {"eV": 0.16, "percent_of_their_mean": 13}, "zero-point_change_eV": -0.07, "rates": {"100 °C": {"prefactor_THz": 1100.0, "log10_of_the_rate_per_second": {"r²SCAN": -1.4, "HSE06": -1.9, "DD-PBE0": -2.3, "HISS": -3.6, "HSE06, relaxed": -1.7}, "range_in_decades": 2.2}, "250 °C": {"prefactor_THz": 930.0, "log10_of_the_rate_per_second": {"r²SCAN": 3.3, "HSE06": 2.9, "DD-PBE0": 2.6, "HISS": 1.7, "HSE06, relaxed": 3.0}, "range_in_decades": 1.6}, "400 °C": {"prefactor_THz": 850.0, "log10_of_the_rate_per_second": {"r²SCAN": 5.8, "HSE06": 5.5, "DD-PBE0": 5.3, "HISS": 4.6, "HSE06, relaxed": 5.7}, "range_in_decades": 1.2}}}]}, {"charge": "0", "start": {"vacant_O_site_in_the_perfect_film": {"its_metals_(and_how_many_O_each_has)": "Ga at 1.86 Å (4 O), Zn at 1.96 Å (4 O), In at 2.11 Å (5 O)", "Bader_charge_e": -1.29, "electron's_potential_energy_over_the_mean_at_O_eV": -0.02}, "trapped_electrons": {"of_the_highest_filled_level": "In with 4 O has 30% (and gains 0.80 e)"}}, "search": "12 relaxations at neighbouring places, 32 NEBs and 37 saddles", "ionising": "It can give electrons to the conduction band. In r²SCAN the lowest such way found has its top 0.22 eV over the start. That is only an upper bound, and has no rate, since the band lies well over its true edge at this k-point. That way is lower than any hop that was found at this charge, so in r²SCAN it would probably ionise first.", "hops": [{"hop": "the vacancy moves", "saddles_on_the_way": 2, "at_the_highest": "a rearrangement on the way", "film's_change": {"furthest_move": "O by 2.15 Å", "move_over_0.5_Å": "5 O, 1 Ga and 2 Zn", "bonds_broken": "1 In–O, 1 Ga–O and 2 Zn–O", "bonds_made": "3 Zn–O"}, "saddle": {"its_unstable_mode_moves_most": "Ga", "moving_O's_metals": "Ga at 1.80 Å (3 O), Zn at 1.94 Å (4 O), In at 2.21 Å (5 O)", "atoms_within_3.5_Å_of_the_moving_O_xyz": "O 0.00 0.00 0.00; Ga -1.71 0.18 -0.54; Zn 0.68 -0.73 1.66; In 2.06 0.55 -0.60; O 2.31 0.65 1.43; O -2.11 -0.76 -2.04; O -2.64 1.65 0.14; O -0.65 -0.52 3.09; O -1.22 1.72 -2.51; O 2.41 -0.93 -2.05; O 0.06 3.30 0.66; O 1.87 2.36 -1.67; O 1.99 -2.06 1.95; Ga -1.65 2.83 1.13", "imaginary_wavenumber_cm⁻¹": 109}, "end": {"trapped_electrons": {"of_the_highest_filled_level": "In with 4 O has 15% (and gains 0.65 e), Ga with 3 O has 15% (and gains 0.56 e)", "closest_of_those_metals": "In–Ga at 2.58 Å, against 3.50 in the perfect film"}, "metals_about_the_emptied_site": "InGaZn"}, "end_over_the_start_eV": {"r²SCAN": -0.16, "HSE06": -0.31, "DD-PBE0": -0.4, "HISS": -0.62, "HSE06, relaxed": -0.29}, "barrier_eV": {"r²SCAN": 0.58, "HSE06": 0.38, "DD-PBE0": 0.3, "HISS": 0.12, "HSE06, relaxed": 0.4}, "barrier's_range_across_methods": {"eV": 0.45, "percent_of_their_mean": 127}, "zero-point_change_eV": 0.07, "other_saddles_that_slow_it": [{"over_r²SCAN's_highest_eV": {"r²SCAN": -0.09, "HSE06": -0.07, "DD-PBE0": -0.09, "HISS": -0.17}, "imaginary_wavenumber_cm⁻¹": 70, "zero-point_change_eV": 0.09, "prefactor_THz": {"100 °C": 0.051, "250 °C": 0.082, "400 °C": 0.1}}], "rates": {"100 °C": {"prefactor_THz": 0.41, "log10_of_the_rate_per_second": {"HSE06": 6.1, "DD-PBE0": 7.4, "HISS": 9.9, "HSE06, relaxed": 6.0}, "range_in_decades": 3.9}, "250 °C": {"prefactor_THz": 0.58, "log10_of_the_rate_per_second": {"HSE06": 7.7, "DD-PBE0": 8.6, "HISS": 10.5, "HSE06, relaxed": 7.6}, "range_in_decades": 3.0}, "400 °C": {"prefactor_THz": 0.68, "log10_of_the_rate_per_second": {"HSE06": 8.5, "DD-PBE0": 9.2, "HISS": 10.8, "HSE06, relaxed": 8.4}, "range_in_decades": 2.4}}, "notes": ["Its rates count the other saddle given too, while the barrier and the prefactor beside them are those of r²SCAN's highest alone. A height over it is from single points at both saddles, as the search left them, with spin tested only at a narrow gap. Relaxed HSE06 takes HSE06's."]}], "notes": ["At the start, in r²SCAN, the highest filled level lies over the conduction edge or within 0.3 eV of it, so in a larger cell the band may take its electrons."]}], "note_on_the_runs": "A run of rough relaxations has up to four, with the time of all and the steps of the longest.", "run_times": ["rough r²SCAN relaxations of a search, in our DFT code, 6 runs (167 atoms): 245 to 551 s each on 8 vCPUs (AMD EPYC).", "rough r²SCAN bands, with their saddles and descents, in our DFT code, 60 runs (167 atoms): 143 to 1,691 s each on 8 vCPUs (AMD EPYC, Intel Xeon).", "a rough r²SCAN saddle and its descents, in our DFT code (167 atoms): 435 s on 4 vCPUs (AMD EPYC 9755).", "r²SCAN saddle search and single point, in our DFT code, 5 runs (167 atoms): 277 to 519 s each on 8 vCPUs (AMD EPYC, AMD EPYC 9755, Intel Xeon).", "single points in HSE06, DD-PBE0, HISS, with the search for lower states, in our DFT code, 5 runs (167 atoms): 39 to 58 s each on one H100.", "HSE06 saddle search and single point, in our DFT code, 2 runs (167 atoms): 53 to 74 s each on one H100.", "r²SCAN relaxation and single point, in our DFT code, 6 runs (167 atoms): 207 to 401 s each on 8 vCPUs (AMD EPYC, AMD EPYC 9755).", "HSE06 relaxation and single point, in our DFT code, 2 runs (167 atoms): 23 to 25 s each on one H100.", "the whole cell's rough r²SCAN force constants, by finite differences, in our DFT code, 4 runs (167 atoms): 160 to 235 s each on one H200.", "the whole cell's rough r²SCAN force constants, by finite differences, in our DFT code, 6 runs (167 atoms): 164 to 193 s each on one H100.", "single points in HSE06, DD-PBE0, HISS, with the search for lower states, in our DFT code, 5 runs (167 atoms): 39 to 54 s each on one H200.", "HSE06 saddle search and single point, in our DFT code, 3 runs (167 atoms): 37 to 89 s each on one H200.", "HSE06 relaxation and single point, in our DFT code, 3 runs (167 atoms): 21 to 36 s each on one H200.", "single points in r²SCAN, HSE06, DD-PBE0, HISS, with the search for lower states, in our DFT code, 5 runs (167 atoms): 41 to 79 s each on one H100."]}